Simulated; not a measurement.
{"series": "Paramagnetic pairs with Si on a site of Hf in polar orthorhombic HfO₂, at the charge -2", "what_changes": "its partner (a small v is a vacancy)", "about": "These values are gathered from the members' own records, and the series may have further members that aren't given here. A pair of members is compared in the methods that have both. The methods disagree on it if two put it in opposite orders, each by more than any stated margin, and it's otherwise too close to tell if one is within that margin. Signs are counted likewise. A percentage is null where the mean size is within the margin. Agreement between methods doesn't show that they're right.", "quantities": [{"quantity": "the principal hyperfine coupling of ¹⁷⁷Hf, for the shell and along the axis where it's largest in HSE06, in MHz", "methods_and_checks": ["These are calculated by DFT in VASP, in HSE06, a dielectric-dependent PBE0, r²SCAN and PBEsol, all at HSE06's static structure, with no spin–orbit coupling. Even in the hybrids, a small isotropic part can be off by tens of per cent or more for that reason, as each record's tests on radicals show. Each cell has one k-point. For the same spin density a coupling goes as 1/S. Against measured couplings, HSE06's median error in size was 7% for nuclei other than transition-metal guests' own, which passed our check, and 39% for those, which missed it: d³ and d⁵ ions were too small, and the d⁷ and d⁸ ions of Co, Ni and Cu too large."], "members": [{"member": "Sc_Hf, S = 1/2", "note": "its own record has a further note", "HSE06": 8.87, "DD-PBE0": 9.17, "r²SCAN": 8.94, "PBEsol": 11.5}, {"member": "Ta_Hf, S = 1/2", "note": "its own record has a further note; the PAW file's error in its metal's a is large", "HSE06": 12.2, "DD-PBE0": 12.3, "r²SCAN": 11.2, "PBEsol": 11.7}], "agreement": {"margin": 1.0, "all methods": {"on_each_member's_sign": {"agree": 2, "disagree": 0}, "on_each_pair's_order": {"agree": 0, "disagree": 0, "too_close_to_tell": 1}}, "DD-PBE0 against HSE06": {"on_each_member's_sign": {"agree": 2, "disagree": 0}, "on_each_pair's_order": {"agree": 1, "disagree": 0}, "mean_difference": 0.2, "mean_absolute_difference_as_percent_of_the_mean_size": 1.9, "mean_absolute_difference_in_changes_between_members_as_percent_of_their_mean_size": 6.0}, "r²SCAN against HSE06": {"on_each_member's_sign": {"agree": 2, "disagree": 0}, "on_each_pair's_order": {"agree": 1, "disagree": 0}, "mean_difference": -0.465, "mean_absolute_difference_as_percent_of_the_mean_size": 5.1, "mean_absolute_difference_in_changes_between_members_as_percent_of_their_mean_size": 32.1}, "PBEsol against HSE06": {"on_each_member's_sign": {"agree": 2, "disagree": 0}, "on_each_pair's_order": {"agree": 0, "disagree": 0, "too_close_to_tell": 1}, "mean_difference": 1.07, "mean_absolute_difference_as_percent_of_the_mean_size": 14.9, "mean_absolute_difference_in_changes_between_members_as_percent_of_their_mean_size": 94.0}}}, {"quantity": "the principal hyperfine coupling of ¹⁷O, for the shell and along the axis where it's largest in HSE06, in MHz", "methods_and_checks": ["These are calculated by DFT in VASP, in HSE06, a dielectric-dependent PBE0, r²SCAN and PBEsol, all at HSE06's static structure, with no spin–orbit coupling. Even in the hybrids, a small isotropic part can be off by tens of per cent or more for that reason, as each record's tests on radicals show. Each cell has one k-point. For the same spin density a coupling goes as 1/S. Against measured couplings, HSE06's median error in size was 7% for nuclei other than transition-metal guests' own, which passed our check, and 39% for those, which missed it: d³ and d⁵ ions were too small, and the d⁷ and d⁸ ions of Co, Ni and Cu too large."], "members": [{"member": "Sc_Hf, S = 1/2", "note": "its own record has a further note", "HSE06": -90.0, "DD-PBE0": -89.7, "r²SCAN": -91.2, "PBEsol": -85.9}, {"member": "Ta_Hf, S = 1/2", "note": "its own record has a further note; the PAW file's error in its metal's a is large", "HSE06": -7.46, "DD-PBE0": -7.53, "r²SCAN": -11.0, "PBEsol": -6.51}], "agreement": {"margin": 1.0, "all methods": {"on_each_member's_sign": {"agree": 2, "disagree": 0}, "on_each_pair's_order": {"agree": 1, "disagree": 0}}, "DD-PBE0 against HSE06": {"on_each_member's_sign": {"agree": 2, "disagree": 0}, "on_each_pair's_order": {"agree": 1, "disagree": 0}, "mean_difference": 0.115, "mean_absolute_difference_as_percent_of_the_mean_size": 0.4, "mean_absolute_difference_in_changes_between_members_as_percent_of_their_mean_size": 0.4}, "r²SCAN against HSE06": {"on_each_member's_sign": {"agree": 2, "disagree": 0}, "on_each_pair's_order": {"agree": 1, "disagree": 0}, "mean_difference": -2.37, "mean_absolute_difference_as_percent_of_the_mean_size": 4.9, "mean_absolute_difference_in_changes_between_members_as_percent_of_their_mean_size": 2.8}, "PBEsol against HSE06": {"on_each_member's_sign": {"agree": 2, "disagree": 0}, "on_each_pair's_order": {"agree": 1, "disagree": 0}, "mean_difference": 2.52, "mean_absolute_difference_as_percent_of_the_mean_size": 5.2, "mean_absolute_difference_in_changes_between_members_as_percent_of_their_mean_size": 3.8}}}]}